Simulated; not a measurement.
{"series": "Clusters of 5 atoms on Mo(110)", "what_changes": "the metal", "about": "These values are gathered from the members' own records, and the series may have further members that aren't given here. A pair of members is compared in the methods that have both. The methods disagree on it if two put it in opposite orders, each by more than any stated margin, and it's otherwise too close to tell if one is within that margin. Signs are counted likewise. A percentage is null where the mean size is within the margin. Agreement between methods doesn't show that they're right.", "quantities": [{"quantity": "heaped less flat, for the whole cluster (positive if flat is lower), in eV", "methods_and_checks": ["Slab DFT in our DFT code, on the lowest flat and heaped clusters that a search with learned potentials and DFT found. Each semilocal method relaxed those, and any hybrid's or VASP's values are single points. A positive binding is a gain. One that breaks or much stretches a bond of the slab counts as reacted, and is used only where no other was found, or where most clusters react. A cluster is heaped if an atom sits on top of others, or stands over 1.2 Å above one and clearly further from the slab, so an upright one counts. Any other is called flat, and can be tilted, puckered or even three-dimensional. Either may be a saddle. This method missed our own marks against measurements. In r²SCAN+rVV10, dimers' binding on metals had a median error of 47% (0.09 eV; always guessing the measured median gives 34%), too strong in 6 of 14, with the right sign in 10 of 11 changes over 0.1 eV. Lone atoms' binding, nearly all on metals, had a median error of 26% (0.53 eV; always guessing the measured median gives 15%), too strong in 21 of 26, with the right sign in 48 of 62 changes over 0.1 eV. Whether the flat cluster of six is the lower gave the observed wetting in 50 of 59 pairs, and wrongly said 'wets' in 9 and 'does not wet' in 0, while guessing that metals alone are wetted gets 50. No nitride, silica or passivated face was among these. The search can miss a form's lowest cluster, and the slab, its mesh or a sheet's cell can be too small. A search of twice the effort from another seed, on 25 random pairs whose surface mostly stays intact, ended over 0.1 eV lower for 8 of 129 structures and as much higher for 1 (by at most 1.2 eV, or 11% of that one's binding against free atoms). It found 6 forms that the first hadn't, and missed 3. With a denser mesh (and a metal one layer thicker) or a wider sheet, the binding per atom of 12 clusters of four against free atoms moved by at most 0.09 eV (2%). Heaped less flat moved by at most 0.11 eV (10% of its mean size), but for one case whose new search missed the lowest heap, by 2.0 eV."], "members": [{"member": "Ag", "r²SCAN+rVV10": 0.97, "RPBE": 0.78, "PBEsol": 0.98}, {"member": "Al", "r²SCAN+rVV10": 0.95, "RPBE": 0.75, "PBEsol": 0.95}, {"member": "Au", "note": "Its own record lists doubts.", "r²SCAN+rVV10": 0.91, "RPBE": 0.84, "PBEsol": 0.95}, {"member": "Co", "r²SCAN+rVV10": 0.8, "RPBE": 0.61}, {"member": "Cu", "r²SCAN+rVV10": 1.0, "RPBE": 0.86, "PBEsol": 0.99}, {"member": "Fe", "r²SCAN+rVV10": 1.18, "RPBE": 0.98}, {"member": "In", "note": "Its own record lists doubts.", "r²SCAN+rVV10": 0.96, "RPBE": 0.69, "PBEsol": 0.92}, {"member": "Ir", "r²SCAN+rVV10": 2.8, "RPBE": 2.65, "PBEsol": 2.61}, {"member": "Mg", "note": "Its own record lists doubts.", "r²SCAN+rVV10": 1.49, "RPBE": 1.16, "PBEsol": 1.41}, {"member": "Mn", "r²SCAN+rVV10": 1.38, "RPBE": 1.05, "PBEsol": 1.02}, {"member": "Mo", "r²SCAN+rVV10": 1.61, "RPBE": 1.51, "PBEsol": 1.56}, {"member": "Nb", "note": "Its own record lists doubts.", "r²SCAN+rVV10": 1.2, "RPBE": 1.13, "PBEsol": 1.25}, {"member": "Ni", "r²SCAN+rVV10": 1.05, "RPBE": 1.02}, {"member": "Pd", "note": "Its own record lists doubts.", "r²SCAN+rVV10": 1.72, "RPBE": 1.66, "PBEsol": 1.65}, {"member": "Pt", "note": "Its own record lists doubts.", "r²SCAN+rVV10": 2.36, "RPBE": 2.21, "PBEsol": 2.24}, {"member": "Re", "r²SCAN+rVV10": 0.93, "RPBE": 0.73, "PBEsol": 0.81}, {"member": "Rh", "r²SCAN+rVV10": 2.73, "RPBE": 2.57, "PBEsol": 2.52}, {"member": "Ru", "r²SCAN+rVV10": 1.95, "RPBE": 1.93, "PBEsol": 1.75}, {"member": "Sn", "note": "Its own record lists doubts.", "r²SCAN+rVV10": 1.27, "RPBE": 1.04, "PBEsol": 1.19}, {"member": "Ta", "r²SCAN+rVV10": 1.44, "RPBE": 1.36, "PBEsol": 1.5}, {"member": "Ti", "r²SCAN+rVV10": 1.76, "RPBE": 1.65, "PBEsol": 1.72}, {"member": "W", "r²SCAN+rVV10": 1.6, "RPBE": 1.32, "PBEsol": 1.57}, {"member": "Zn", "r²SCAN+rVV10": 0.99, "RPBE": 0.78, "PBEsol": 0.94}], "agreement": {"margin": 0.05, "RPBE against r²SCAN+rVV10": {"on_each_member's_sign": {"agree": 23, "disagree": 0}, "on_each_pair's_order": {"agree": 220, "disagree": 4, "too_close_to_tell": 29}, "mean_difference": -0.164, "mean_absolute_difference_as_percent_of_the_mean_size": 11.4, "mean_absolute_difference_in_changes_between_members_as_percent_of_their_mean_size": 16.6}, "PBEsol against r²SCAN+rVV10": {"on_each_member's_sign": {"agree": 20, "disagree": 0}, "on_each_pair's_order": {"agree": 162, "disagree": 3, "too_close_to_tell": 25}, "mean_difference": -0.0745, "mean_absolute_difference_as_percent_of_the_mean_size": 6.0, "mean_absolute_difference_in_changes_between_members_as_percent_of_their_mean_size": 17.6}}}, {"quantity": "binding per atom, against lone adatoms, in eV", "methods_and_checks": ["Slab DFT in our DFT code, on the lowest flat and heaped clusters that a search with learned potentials and DFT found. Each semilocal method relaxed those, and any hybrid's or VASP's values are single points. A positive binding is a gain. One that breaks or much stretches a bond of the slab counts as reacted, and is used only where no other was found, or where most clusters react. A cluster is heaped if an atom sits on top of others, or stands over 1.2 Å above one and clearly further from the slab, so an upright one counts. Any other is called flat, and can be tilted, puckered or even three-dimensional. Either may be a saddle. This method missed our own marks against measurements. In r²SCAN+rVV10, dimers' binding on metals had a median error of 47% (0.09 eV; always guessing the measured median gives 34%), too strong in 6 of 14, with the right sign in 10 of 11 changes over 0.1 eV. Lone atoms' binding, nearly all on metals, had a median error of 26% (0.53 eV; always guessing the measured median gives 15%), too strong in 21 of 26, with the right sign in 48 of 62 changes over 0.1 eV. Whether the flat cluster of six is the lower gave the observed wetting in 50 of 59 pairs, and wrongly said 'wets' in 9 and 'does not wet' in 0, while guessing that metals alone are wetted gets 50. No nitride, silica or passivated face was among these. The search can miss a form's lowest cluster, and the slab, its mesh or a sheet's cell can be too small. A search of twice the effort from another seed, on 25 random pairs whose surface mostly stays intact, ended over 0.1 eV lower for 8 of 129 structures and as much higher for 1 (by at most 1.2 eV, or 11% of that one's binding against free atoms). It found 6 forms that the first hadn't, and missed 3. With a denser mesh (and a metal one layer thicker) or a wider sheet, the binding per atom of 12 clusters of four against free atoms moved by at most 0.09 eV (2%). Heaped less flat moved by at most 0.11 eV (10% of its mean size), but for one case whose new search missed the lowest heap, by 2.0 eV."], "members": [{"member": "Ag", "r²SCAN+rVV10": 0.17, "RPBE": 0.05, "PBEsol": 0.19}, {"member": "Al", "r²SCAN+rVV10": 0.32, "RPBE": 0.29, "PBEsol": 0.31}, {"member": "Au", "note": "Its own record lists doubts.", "r²SCAN+rVV10": 0.09, "RPBE": -0.01, "PBEsol": 0.12}, {"member": "Bi", "note": "Its own record lists doubts.", "r²SCAN+rVV10": -0.12, "RPBE": -0.14, "PBEsol": -0.09}, {"member": "Co", "r²SCAN+rVV10": 0.3, "RPBE": 0.14}, {"member": "Cu", "r²SCAN+rVV10": 0.3, "RPBE": 0.18, "PBEsol": 0.29}, {"member": "Fe", "r²SCAN+rVV10": 0.31, "RPBE": 0.26}, {"member": "In", "note": "Its own record lists doubts.", "r²SCAN+rVV10": 0.23, "RPBE": 0.13, "PBEsol": 0.22}, {"member": "Ir", "r²SCAN+rVV10": 0.24, "RPBE": 0.16, "PBEsol": 0.28}, {"member": "Mg", "note": "Its own record lists doubts.", "r²SCAN+rVV10": 0.11, "RPBE": 0.12, "PBEsol": 0.11}, {"member": "Mn", "r²SCAN+rVV10": 0.27, "RPBE": 0.27, "PBEsol": 0.39}, {"member": "Mo", "r²SCAN+rVV10": 0.4, "RPBE": 0.34, "PBEsol": 0.45}, {"member": "Nb", "note": "Its own record lists doubts.", "r²SCAN+rVV10": 0.52, "RPBE": 0.48, "PBEsol": 0.59}, {"member": "Ni", "r²SCAN+rVV10": 0.27, "RPBE": 0.18}, {"member": "Pd", "note": "Its own record lists doubts.", "r²SCAN+rVV10": 0.15, "RPBE": 0.06, "PBEsol": 0.16}, {"member": "Pt", "note": "Its own record lists doubts.", "r²SCAN+rVV10": 0.18, "RPBE": 0.08, "PBEsol": 0.22}, {"member": "Re", "r²SCAN+rVV10": 0.37, "RPBE": 0.28, "PBEsol": 0.41}, {"member": "Rh", "r²SCAN+rVV10": 0.17, "RPBE": 0.11, "PBEsol": 0.21}, {"member": "Ru", "r²SCAN+rVV10": 0.09, "RPBE": 0.05, "PBEsol": 0.13}, {"member": "Sb", "note": "Its own record lists doubts.", "r²SCAN+rVV10": -0.2, "RPBE": -0.2, "PBEsol": -0.15}, {"member": "Sn", "note": "Its own record lists doubts.", "r²SCAN+rVV10": 0.09, "RPBE": 0.06, "PBEsol": 0.12}, {"member": "Ta", "r²SCAN+rVV10": 0.64, "RPBE": 0.57, "PBEsol": 0.67}, {"member": "Ti", "r²SCAN+rVV10": 0.27, "RPBE": 0.34, "PBEsol": 0.42}, {"member": "W", "r²SCAN+rVV10": 0.58, "RPBE": 0.49, "PBEsol": 0.61}, {"member": "Zn", "r²SCAN+rVV10": 0.24, "RPBE": 0.12, "PBEsol": 0.22}], "agreement": {"margin": 0.04, "RPBE against r²SCAN+rVV10": {"on_each_member's_sign": {"agree": 24, "disagree": 0, "too_close_to_tell": 1}, "on_each_pair's_order": {"agree": 227, "disagree": 3, "too_close_to_tell": 70}, "mean_difference": -0.0632, "mean_absolute_difference_as_percent_of_the_mean_size": 26.2, "mean_absolute_difference_in_changes_between_members_as_percent_of_their_mean_size": 27.9}, "PBEsol against r²SCAN+rVV10": {"on_each_member's_sign": {"agree": 22, "disagree": 0}, "on_each_pair's_order": {"agree": 187, "disagree": 2, "too_close_to_tell": 42}, "mean_difference": 0.035, "mean_absolute_difference_as_percent_of_the_mean_size": 15.1, "mean_absolute_difference_in_changes_between_members_as_percent_of_their_mean_size": 18.6}}}, {"quantity": "energy per atom over the bulk metal, in eV", "methods_and_checks": ["Slab DFT in our DFT code, on the lowest flat and heaped clusters that a search with learned potentials and DFT found. Each semilocal method relaxed those, and any hybrid's or VASP's values are single points. A positive binding is a gain. One that breaks or much stretches a bond of the slab counts as reacted, and is used only where no other was found, or where most clusters react. A cluster is heaped if an atom sits on top of others, or stands over 1.2 Å above one and clearly further from the slab, so an upright one counts. Any other is called flat, and can be tilted, puckered or even three-dimensional. Either may be a saddle. This method missed our own marks against measurements. In r²SCAN+rVV10, dimers' binding on metals had a median error of 47% (0.09 eV; always guessing the measured median gives 34%), too strong in 6 of 14, with the right sign in 10 of 11 changes over 0.1 eV. Lone atoms' binding, nearly all on metals, had a median error of 26% (0.53 eV; always guessing the measured median gives 15%), too strong in 21 of 26, with the right sign in 48 of 62 changes over 0.1 eV. Whether the flat cluster of six is the lower gave the observed wetting in 50 of 59 pairs, and wrongly said 'wets' in 9 and 'does not wet' in 0, while guessing that metals alone are wetted gets 50. No nitride, silica or passivated face was among these. The search can miss a form's lowest cluster, and the slab, its mesh or a sheet's cell can be too small. A search of twice the effort from another seed, on 25 random pairs whose surface mostly stays intact, ended over 0.1 eV lower for 8 of 129 structures and as much higher for 1 (by at most 1.2 eV, or 11% of that one's binding against free atoms). It found 6 forms that the first hadn't, and missed 3. With a denser mesh (and a metal one layer thicker) or a wider sheet, the binding per atom of 12 clusters of four against free atoms moved by at most 0.09 eV (2%). Heaped less flat moved by at most 0.11 eV (10% of its mean size), but for one case whose new search missed the lowest heap, by 2.0 eV."], "members": [{"member": "Ag", "r²SCAN+rVV10": -0.07, "RPBE": -0.29, "PBEsol": -0.14}, {"member": "Al", "r²SCAN+rVV10": -0.79, "RPBE": -0.67, "PBEsol": -0.72}, {"member": "Au", "note": "Its own record lists doubts.", "r²SCAN+rVV10": -0.41, "RPBE": -0.68, "PBEsol": -0.45}, {"member": "Co", "r²SCAN+rVV10": 0.36, "RPBE": 0.26}, {"member": "Cu", "r²SCAN+rVV10": 0.08, "RPBE": -0.09, "PBEsol": 0.04}, {"member": "Fe", "r²SCAN+rVV10": 0.35, "RPBE": 0.24}, {"member": "Ir", "r²SCAN+rVV10": -0.09, "RPBE": -0.32, "PBEsol": -0.04}, {"member": "Mg", "note": "Its own record lists doubts.", "r²SCAN+rVV10": -0.61, "RPBE": -0.48, "PBEsol": -0.61}, {"member": "Mo", "r²SCAN+rVV10": 0.74, "RPBE": 0.6, "PBEsol": 0.74}, {"member": "Nb", "note": "Its own record lists doubts.", "r²SCAN+rVV10": 0.24, "RPBE": 0.21, "PBEsol": 0.27}, {"member": "Ni", "r²SCAN+rVV10": 0.1, "RPBE": -0.14}, {"member": "Pd", "note": "Its own record lists doubts.", "r²SCAN+rVV10": -0.51, "RPBE": -0.74, "PBEsol": -0.54}, {"member": "Pt", "note": "Its own record lists doubts.", "r²SCAN+rVV10": -0.74, "RPBE": -0.94, "PBEsol": -0.7}, {"member": "Re", "r²SCAN+rVV10": 1.08, "RPBE": 0.9, "PBEsol": 1.08}, {"member": "Rh", "r²SCAN+rVV10": -0.38, "RPBE": -0.57, "PBEsol": -0.32}, {"member": "Ru", "r²SCAN+rVV10": 0.37, "RPBE": 0.16, "PBEsol": 0.44}, {"member": "Ta", "r²SCAN+rVV10": 0.59, "RPBE": 0.5, "PBEsol": 0.55}, {"member": "Ti", "r²SCAN+rVV10": -0.24, "RPBE": -0.2, "PBEsol": -0.24}, {"member": "W", "r²SCAN+rVV10": 1.27, "RPBE": 1.08, "PBEsol": 1.19}, {"member": "Zn", "r²SCAN+rVV10": -0.47, "RPBE": -0.51, "PBEsol": -0.46}], "agreement": {"margin": 0.04, "RPBE against r²SCAN+rVV10": {"on_each_member's_sign": {"agree": 18, "disagree": 2}, "on_each_pair's_order": {"agree": 170, "disagree": 10, "too_close_to_tell": 10}, "mean_difference": -0.128, "mean_absolute_difference_as_percent_of_the_mean_size": 33.0, "mean_absolute_difference_in_changes_between_members_as_percent_of_their_mean_size": 19.1}, "PBEsol against r²SCAN+rVV10": {"on_each_member's_sign": {"agree": 15, "disagree": 0, "too_close_to_tell": 2}, "on_each_pair's_order": {"agree": 131, "disagree": 0, "too_close_to_tell": 5}, "mean_difference": 0.00176, "mean_absolute_difference_as_percent_of_the_mean_size": 7.3, "mean_absolute_difference_in_changes_between_members_as_percent_of_their_mean_size": 7.6}}}]}